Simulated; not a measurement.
{"series": "Reactions of ZrF4 in the gas: exchange at Zr–F", "what_changes": "the other molecule", "about": "These values are gathered from the members' own records, and the series may have further members that aren't given here. A pair of members is compared in the methods that have both. The methods disagree on it if two put it in opposite orders, each by more than any stated margin, and it's otherwise too close to tell if one is within that margin. Signs are counted likewise. A percentage is null where the mean size is within the margin. Agreement between methods doesn't show that they're right.", "quantities": [{"quantity": "the reaction's enthalpy at 298 K, in kJ/mol", "methods_and_checks": ["Single points in def2-TZVPD in PySCF, on ωB97X-D3(BJ) structures (or in a few cases ωB97X-V's) that the learned potential OrbMol-v2 proposed, with harmonic thermal terms. Each is one reaction of free molecules in the gas, which was listed by rule, and the pair may react faster in another way. Against measurements on small molecules, ωB97M-V missed three of our five marks. Its reaction enthalpies are off by 7 kJ/mol on average (8%) in 27 cases with no transition metal, which passed, and by 20 (24%) in 14 with one, which missed. Its 16 rates of abstraction are off threefold on average, which passed. Its 12 other rates are off twentyfold, and their changes between like cases by 106%, which missed. The worst are its only two of transition metals: Ti(NMe2)4 with NH3 is ten million times too slow, for no known reason, and Fe(CO)4 with H2, which changes spin, 20,000 times too fast. Its 20 activation energies are off by 7 kJ/mol (42%), which missed. In that order CCSD(T), which lacks that Ti case, is off by 6%, 16%, elevenfold, eightfold and 21%. Four more cases have no calculated rate. Nearly all the rates are of silanes and germanes, and none is of Mo, W, Ru, Rh or Ir, nor of an exchange between centres, a silylation, an addition to an oxo or a transfer of O."], "members": [{"member": "ZrF4 + (CH3)2NNH2 → Zr(CH3N(CH3)NH)F3 + HF", "ωB97M-V": 50.3, "PW6B95-D3(BJ)": 48.2, "PBE0-D3(BJ)": 49.0, "r²SCAN-D4": 56.5}, {"member": "ZrF4 + (CH3)3CNH2 → Zr((CH3)3CNH)F3 + HF", "ωB97M-V": 97.7, "PW6B95-D3(BJ)": 93.8, "PBE0-D3(BJ)": 92.9, "r²SCAN-D4": 101.8}, {"member": "ZrF4 + Al(C2H5)3 → Zr(C2H5)F3 + Al(C2H5)2F", "note": "Its own record has doubts.", "ωB97M-V": 16.4, "PW6B95-D3(BJ)": 12.7, "PBE0-D3(BJ)": 15.8, "r²SCAN-D4": 15.9}, {"member": "ZrF4 + Al(CH3)2Cl → ZrClF3 + Al(CH3)2F", "note": "Its own record has doubts.", "ωB97M-V": 0.8, "PW6B95-D3(BJ)": -1.9, "PBE0-D3(BJ)": 1.1, "r²SCAN-D4": -0.3}, {"member": "ZrF4 + Al(CH3)3 → Zr(CH3)F3 + Al(CH3)2F", "note": "Its own record has doubts.", "ωB97M-V": 16.7, "PW6B95-D3(BJ)": 14.9, "PBE0-D3(BJ)": 17.7, "r²SCAN-D4": 18.5}, {"member": "ZrF4 + Al(N(CH3)2)3 → Zr(N(CH3)2)F3 + Al(N(CH3)2)2F", "note": "Its own record has doubts.", "ωB97M-V": -0.6, "PW6B95-D3(BJ)": -5.1, "PBE0-D3(BJ)": -4.7, "r²SCAN-D4": -3.1}, {"member": "ZrF4 + AlCl3 → ZrClF3 + AlCl2F", "note": "Its own record has doubts.", "ωB97M-V": 0.1, "PW6B95-D3(BJ)": -2.0, "PBE0-D3(BJ)": 0.4, "r²SCAN-D4": -1.7}, {"member": "ZrF4 + AlH(CH3)2 → ZrHF3 + Al(CH3)2F", "note": "Its own record has doubts.", "ωB97M-V": 21.8, "PW6B95-D3(BJ)": 23.7, "PBE0-D3(BJ)": 26.4, "r²SCAN-D4": 28.3}, {"member": "ZrF4 + AlH3 → ZrHF3 + AlH2F", "note": "Its own record has doubts.", "ωB97M-V": 30.0, "PW6B95-D3(BJ)": 32.0, "PBE0-D3(BJ)": 34.9, "r²SCAN-D4": 36.7}, {"member": "ZrF4 + AlI3 → ZrF3I + AlFI2", "note": "Its own record has doubts.", "ωB97M-V": 6.3, "PW6B95-D3(BJ)": 6.3, "PBE0-D3(BJ)": 9.7, "r²SCAN-D4": 3.0}, {"member": "ZrF4 + BCl3 → ZrClF3 + BCl2F", "note": "Its own record has doubts.", "ωB97M-V": -37.6, "PW6B95-D3(BJ)": -39.6, "PBE0-D3(BJ)": -36.6, "r²SCAN-D4": -38.3}, {"member": "ZrF4 + BH3 → ZrHF3 + BH2F", "ωB97M-V": 68.1, "PW6B95-D3(BJ)": 66.6, "PBE0-D3(BJ)": 68.6, "r²SCAN-D4": 75.6}, {"member": "ZrF4 + CH3CH(CH3)OH → Zr(CH3CH(CH3)O)F3 + HF", "note": "Its own record has doubts.", "ωB97M-V": 26.5, "PW6B95-D3(BJ)": 22.8, "PBE0-D3(BJ)": 23.6, "r²SCAN-D4": 30.1}, {"member": "ZrF4 + CH3OH → Zr(CH3O)F3 + HF", "note": "Its own record has doubts.", "ωB97M-V": 29.2, "PW6B95-D3(BJ)": 26.1, "PBE0-D3(BJ)": 27.2, "r²SCAN-D4": 32.4}, {"member": "ZrF4 + GeH4 → ZrHF3 + GeH3F", "ωB97M-V": 163.7, "PW6B95-D3(BJ)": 165.2, "PBE0-D3(BJ)": 168.0, "r²SCAN-D4": 173.5}, {"member": "ZrF4 + H2O2 → Zr(OOH)F3 + HF", "ωB97M-V": 28.5, "PW6B95-D3(BJ)": 28.1, "PBE0-D3(BJ)": 29.8, "r²SCAN-D4": 26.4}, {"member": "ZrF4 + HBr → ZrBrF3 + HF", "ωB97M-V": 27.5, "PW6B95-D3(BJ)": 23.0, "PBE0-D3(BJ)": 20.1, "r²SCAN-D4": 26.8}, {"member": "ZrF4 + HCOOH → Zr(HCOO)F3 + HF", "note": "Its own record has doubts.", "ωB97M-V": 15.0, "PW6B95-D3(BJ)": 17.0, "PBE0-D3(BJ)": 18.1, "r²SCAN-D4": 18.3}, {"member": "ZrF4 + HCl → ZrClF3 + HF", "ωB97M-V": 25.5, "PW6B95-D3(BJ)": 22.0, "PBE0-D3(BJ)": 19.5, "r²SCAN-D4": 25.0}, {"member": "ZrF4 + HI → ZrF3I + HF", "ωB97M-V": 43.1, "PW6B95-D3(BJ)": 36.6, "PBE0-D3(BJ)": 32.9, "r²SCAN-D4": 41.1}, {"member": "ZrF4 + HN(CH3)2 → Zr(N(CH3)2)F3 + HF", "ωB97M-V": 102.1, "PW6B95-D3(BJ)": 98.2, "PBE0-D3(BJ)": 95.2, "r²SCAN-D4": 103.1}, {"member": "ZrF4 + N2H4 → Zr(NH2NH)F3 + HF", "ωB97M-V": 58.9, "PW6B95-D3(BJ)": 57.6, "PBE0-D3(BJ)": 57.1, "r²SCAN-D4": 63.2}, {"member": "ZrF4 + Si2Cl6 → Zr(SiCl3)F3 + SiCl3F", "note": "Its own record has doubts.", "ωB97M-V": 69.2, "PW6B95-D3(BJ)": 69.4, "PBE0-D3(BJ)": 80.3, "r²SCAN-D4": 74.3}, {"member": "ZrF4 + Si2H6 → Zr(SiH3)F3 + SiH3F", "ωB97M-V": 96.6, "PW6B95-D3(BJ)": 97.1, "PBE0-D3(BJ)": 102.7, "r²SCAN-D4": 105.4}, {"member": "ZrF4 + Si2H6 → ZrHF3 + SiH3SiH2F", "ωB97M-V": 100.6, "PW6B95-D3(BJ)": 103.7, "PBE0-D3(BJ)": 107.2, "r²SCAN-D4": 110.7}, {"member": "ZrF4 + SiCl4 → ZrClF3 + SiCl3F", "note": "Its own record has doubts.", "ωB97M-V": -28.0, "PW6B95-D3(BJ)": -29.3, "PBE0-D3(BJ)": -25.7, "r²SCAN-D4": -31.1}, {"member": "ZrF4 + SiH(CH3)3 → ZrHF3 + SiF(CH3)3", "ωB97M-V": 61.9, "PW6B95-D3(BJ)": 66.1, "PBE0-D3(BJ)": 69.0, "r²SCAN-D4": 70.4}, {"member": "ZrF4 + SiH2Cl2 → Zr(SiHCl2)F3 + HF", "note": "Its own record has doubts.", "ωB97M-V": 219.1, "PW6B95-D3(BJ)": 210.1, "PBE0-D3(BJ)": 206.2, "r²SCAN-D4": 221.4}, {"member": "ZrF4 + SiH2Cl2 → ZrClF3 + SiH2ClF", "ωB97M-V": -20.6, "PW6B95-D3(BJ)": -22.3, "PBE0-D3(BJ)": -18.6, "r²SCAN-D4": -22.2}, {"member": "ZrF4 + SiH2Cl2 → ZrHF3 + SiHCl2F", "ωB97M-V": 72.7, "PW6B95-D3(BJ)": 77.0, "PBE0-D3(BJ)": 79.7, "r²SCAN-D4": 80.1}, {"member": "ZrF4 + SiH2I2 → ZrF3I + SiH2FI", "ωB97M-V": -14.8, "PW6B95-D3(BJ)": -15.5, "PBE0-D3(BJ)": -10.3, "r²SCAN-D4": -16.8}, {"member": "ZrF4 + SiH3N(CH3)2 → Zr(N(CH3)2)F3 + SiH3F", "note": "Its own record has doubts.", "ωB97M-V": 24.3, "PW6B95-D3(BJ)": 19.2, "PBE0-D3(BJ)": 22.6, "r²SCAN-D4": 21.9}, {"member": "ZrF4 + SiH4 → Zr(SiH3)F3 + HF", "ωB97M-V": 227.7, "PW6B95-D3(BJ)": 220.9, "PBE0-D3(BJ)": 211.2, "r²SCAN-D4": 229.7}, {"member": "ZrF4 + SiHCl3 → Zr(SiCl3)F3 + HF", "note": "Its own record has doubts.", "ωB97M-V": 217.7, "PW6B95-D3(BJ)": 207.8, "PBE0-D3(BJ)": 204.5, "r²SCAN-D4": 219.7}, {"member": "ZrF4 + TiCl4 → ZrClF3 + TiCl3F", "ωB97M-V": -3.6, "PW6B95-D3(BJ)": 0.6, "PBE0-D3(BJ)": -1.0, "r²SCAN-D4": -2.8}, {"member": "ZrF4 + Zn(C2H5)2 → Zr(C2H5)F3 + Zn(C2H5)F", "ωB97M-V": 102.6, "PW6B95-D3(BJ)": 98.7, "PBE0-D3(BJ)": 99.7, "r²SCAN-D4": 101.9}], "agreement": {"margin": 4.0, "all methods": {"on_each_member's_sign": {"agree": 31, "disagree": 0, "too_close_to_tell": 5}, "on_each_pair's_order": {"agree": 572, "disagree": 2, "too_close_to_tell": 56}}, "PW6B95-D3(BJ) against ωB97M-V": {"on_each_member's_sign": {"agree": 32, "disagree": 0, "too_close_to_tell": 4}, "on_each_pair's_order": {"agree": 584, "disagree": 0, "too_close_to_tell": 46}, "mean_difference": -1.82, "mean_absolute_difference_as_percent_of_the_mean_size": 5.3, "mean_absolute_difference_in_changes_between_members_as_percent_of_their_mean_size": 5.5}, "PBE0-D3(BJ) against ωB97M-V": {"on_each_member's_sign": {"agree": 32, "disagree": 0, "too_close_to_tell": 4}, "on_each_pair's_order": {"agree": 577, "disagree": 2, "too_close_to_tell": 51}, "mean_difference": -0.589, "mean_absolute_difference_as_percent_of_the_mean_size": 8.0, "mean_absolute_difference_in_changes_between_members_as_percent_of_their_mean_size": 9.7}, "r²SCAN-D4 against ωB97M-V": {"on_each_member's_sign": {"agree": 31, "disagree": 0, "too_close_to_tell": 5}, "on_each_pair's_order": {"agree": 581, "disagree": 0, "too_close_to_tell": 49}, "mean_difference": 2.22, "mean_absolute_difference_as_percent_of_the_mean_size": 6.1, "mean_absolute_difference_in_changes_between_members_as_percent_of_their_mean_size": 6.5}}}, {"quantity": "the enthalpy of the fastest path's highest saddle over the free reactants at 298 K, in kJ/mol", "methods_and_checks": ["Single points in def2-TZVPD in PySCF, on ωB97X-D3(BJ) structures (or in a few cases ωB97X-V's) that the learned potential OrbMol-v2 proposed, with harmonic thermal terms. Each is one reaction of free molecules in the gas, which was listed by rule, and the pair may react faster in another way. Against measurements on small molecules, ωB97M-V missed three of our five marks. Its reaction enthalpies are off by 7 kJ/mol on average (8%) in 27 cases with no transition metal, which passed, and by 20 (24%) in 14 with one, which missed. Its 16 rates of abstraction are off threefold on average, which passed. Its 12 other rates are off twentyfold, and their changes between like cases by 106%, which missed. The worst are its only two of transition metals: Ti(NMe2)4 with NH3 is ten million times too slow, for no known reason, and Fe(CO)4 with H2, which changes spin, 20,000 times too fast. Its 20 activation energies are off by 7 kJ/mol (42%), which missed. In that order CCSD(T), which lacks that Ti case, is off by 6%, 16%, elevenfold, eightfold and 21%. Four more cases have no calculated rate. Nearly all the rates are of silanes and germanes, and none is of Mo, W, Ru, Rh or Ir, nor of an exchange between centres, a silylation, an addition to an oxo or a transfer of O."], "members": [{"member": "ZrF4 + BCl3 → ZrClF3 + BCl2F", "note": "Its own record has doubts.", "ωB97M-V": -12.7, "PW6B95-D3(BJ)": -7.5, "PBE0-D3(BJ)": -6.2, "r²SCAN-D4": -10.9}, {"member": "ZrF4 + CH3CH(CH3)OH → Zr(CH3CH(CH3)O)F3 + HF", "note": "Its own record has doubts.", "ωB97M-V": -10.6, "PW6B95-D3(BJ)": -7.3, "PBE0-D3(BJ)": -11.3, "r²SCAN-D4": -15.6}, {"member": "ZrF4 + CH3OH → Zr(CH3O)F3 + HF", "note": "Its own record has doubts.", "ωB97M-V": -6.1, "PW6B95-D3(BJ)": -1.9, "PBE0-D3(BJ)": -6.1, "r²SCAN-D4": -11.8}, {"member": "ZrF4 + HBr → ZrBrF3 + HF", "ωB97M-V": 16.6, "PW6B95-D3(BJ)": 18.1, "PBE0-D3(BJ)": 9.7, "r²SCAN-D4": 2.7}, {"member": "ZrF4 + HCOOH → Zr(HCOO)F3 + HF", "note": "Its own record has doubts.", "ωB97M-V": -13.7, "PW6B95-D3(BJ)": -7.7, "PBE0-D3(BJ)": -8.4, "r²SCAN-D4": -17.5}, {"member": "ZrF4 + HCl → ZrClF3 + HF", "ωB97M-V": 13.0, "PW6B95-D3(BJ)": 15.6, "PBE0-D3(BJ)": 7.2, "r²SCAN-D4": -0.7}, {"member": "ZrF4 + HI → ZrF3I + HF", "ωB97M-V": 32.4, "PW6B95-D3(BJ)": 31.7, "PBE0-D3(BJ)": 23.1, "r²SCAN-D4": 17.1}, {"member": "ZrF4 + HN(CH3)2 → Zr(N(CH3)2)F3 + HF", "ωB97M-V": 75.4, "PW6B95-D3(BJ)": 75.1, "PBE0-D3(BJ)": 73.6, "r²SCAN-D4": 74.0}, {"member": "ZrF4 + N2H4 → Zr(NH2NH)F3 + HF", "ωB97M-V": 33.0, "PW6B95-D3(BJ)": 34.5, "PBE0-D3(BJ)": 27.7, "r²SCAN-D4": 29.7}, {"member": "ZrF4 + Si2H6 → Zr(SiH3)F3 + SiH3F", "ωB97M-V": 134.7, "PW6B95-D3(BJ)": 125.1, "PBE0-D3(BJ)": 133.1, "r²SCAN-D4": 128.5}, {"member": "ZrF4 + Si2H6 → ZrHF3 + SiH3SiH2F", "ωB97M-V": 90.3, "PW6B95-D3(BJ)": 84.8, "PBE0-D3(BJ)": 91.5, "r²SCAN-D4": 88.8}, {"member": "ZrF4 + SiCl4 → ZrClF3 + SiCl3F", "note": "Its own record has doubts.", "ωB97M-V": 43.1, "PW6B95-D3(BJ)": 39.1, "PBE0-D3(BJ)": 51.2, "r²SCAN-D4": 44.6}, {"member": "ZrF4 + SiH(CH3)3 → ZrHF3 + SiF(CH3)3", "ωB97M-V": 77.2, "PW6B95-D3(BJ)": 73.6, "PBE0-D3(BJ)": 78.9, "r²SCAN-D4": 75.2}, {"member": "ZrF4 + SiH2Cl2 → Zr(SiHCl2)F3 + HF", "note": "Its own record has doubts.", "ωB97M-V": 200.9, "PW6B95-D3(BJ)": 195.1, "PBE0-D3(BJ)": 187.4, "r²SCAN-D4": 187.3}, {"member": "ZrF4 + SiH2Cl2 → ZrClF3 + SiH2ClF", "ωB97M-V": 28.3, "PW6B95-D3(BJ)": 28.1, "PBE0-D3(BJ)": 33.1, "r²SCAN-D4": 28.3}, {"member": "ZrF4 + SiH2Cl2 → ZrHF3 + SiHCl2F", "ωB97M-V": 65.8, "PW6B95-D3(BJ)": 61.2, "PBE0-D3(BJ)": 68.8, "r²SCAN-D4": 63.2}, {"member": "ZrF4 + SiH2I2 → ZrF3I + SiH2FI", "ωB97M-V": 35.3, "PW6B95-D3(BJ)": 30.6, "PBE0-D3(BJ)": 37.2, "r²SCAN-D4": 34.1}, {"member": "ZrF4 + SiH3N(CH3)2 → Zr(N(CH3)2)F3 + SiH3F", "note": "Its own record has doubts.", "ωB97M-V": -2.2, "PW6B95-D3(BJ)": -3.0, "PBE0-D3(BJ)": 1.6, "r²SCAN-D4": -3.5}, {"member": "ZrF4 + SiH4 → Zr(SiH3)F3 + HF", "ωB97M-V": 203.9, "PW6B95-D3(BJ)": 199.1, "PBE0-D3(BJ)": 183.8, "r²SCAN-D4": 186.7}], "agreement": {"margin": 4.0, "all methods": {"on_each_member's_sign": {"agree": 15, "disagree": 0, "too_close_to_tell": 4}, "on_each_pair's_order": {"agree": 154, "disagree": 2, "too_close_to_tell": 15}}, "PW6B95-D3(BJ) against ωB97M-V": {"on_each_member's_sign": {"agree": 17, "disagree": 0, "too_close_to_tell": 2}, "on_each_pair's_order": {"agree": 159, "disagree": 0, "too_close_to_tell": 12}, "mean_difference": -1.07, "mean_absolute_difference_as_percent_of_the_mean_size": 6.3, "mean_absolute_difference_in_changes_between_members_as_percent_of_their_mean_size": 7.1}, "PBE0-D3(BJ) against ωB97M-V": {"on_each_member's_sign": {"agree": 18, "disagree": 0, "too_close_to_tell": 1}, "on_each_pair's_order": {"agree": 157, "disagree": 2, "too_close_to_tell": 12}, "mean_difference": -1.51, "mean_absolute_difference_as_percent_of_the_mean_size": 9.2, "mean_absolute_difference_in_changes_between_members_as_percent_of_their_mean_size": 11.3}, "r²SCAN-D4 against ωB97M-V": {"on_each_member's_sign": {"agree": 16, "disagree": 0, "too_close_to_tell": 3}, "on_each_pair's_order": {"agree": 156, "disagree": 1, "too_close_to_tell": 14}, "mean_difference": -5.49, "mean_absolute_difference_as_percent_of_the_mean_size": 10.1, "mean_absolute_difference_in_changes_between_members_as_percent_of_their_mean_size": 9.5}}}]}